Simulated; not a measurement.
{"film": "amorphous In–Al–Zn oxide (In:Al:Zn = 3:1:2)", "defect": "one H in an oxygen vacancy", "series": "Single H atoms in oxygen vacancies in amorphous In–Al–Zn oxide (In:Al:Zn = 3:1:2), from site to site", "method": "Plane-wave PAW DFT in our DFT code, at the one k-point (¼, ¼, ¼) and at the film's own fixed lattice. r²SCAN found the structures, with the middle of a smooth cutoff at 330 eV in the searches and then at 540 eV. HSE06, DD-PBE0 and HISS are single points at those structures, at 510 eV. DD-PBE0 has 1/ε∞ = 0.274 of exact exchange, by the film's calculated ε∞, and HISS is a double range-separated hybrid. An even number of electrons was relaxed without spin, and then tested for a lower magnetic state in r²SCAN, but in the hybrids only at saddles with a narrow gap. \"HSE06, relaxed\" is no single point, but has each structure converged again in HSE06. At each charge DFT relaxed starting structures about the site, and for a full shell that stayed there a learned potential proposed more. The lowest form at the site was taken, which needn't be the lowest in the cell. Where hops were searched, it then settled, step by step, into any lower minimum that it reaches with its electrons kept, either over less than 0.2 eV or, if that minimum is no hop away, by a way no higher than its lowest hop. Values are for the settled form unless they say otherwise. Only forms with the H on metal were searched, and a hydroxyl beside trapped electrons may lie lower, as one did by 1.1 eV in r²SCAN in a cell of amorphous SnO₂. Further electrons count as the defect's if a metal within 4.2 Å of the H has a good share of them, so their trap may be a new bond beside it. Some starts at −1 moved metals, an O or the H by 1 to 3 Å to make room for one, and how fast such a form arises is unknown. The learned potential followed up only the first round of those starts, and only where that gave a new or lower form. A hop moves an O or H by over 1.5 Å to another site, or changes what an H is bonded to. It keeps any trapped electrons at every minimum and saddle on its way, and in r²SCAN has a barrier back of at least 0.15 eV. Its barrier is r²SCAN's highest saddle over the start, with no zero-point energy or correction for images. Where it has several, those within 0.1 eV of that one were tested too, and some lower ones, as where its prefactor is large. Its rate adds the waiting time over any of them that lengthens the wait by a quarter or more in some method. An untested one may still be the slowest. A rate is along that one way, and counts no time in any minimum but the start. A hop's end may fall further. A single hop may be undone, so these aren't the activation energies of diffusion. Climbing-image nudged elastic bands (NEBs) ran towards the likeliest neighbouring minima. A saddle was sought at each hump, and any that converged was relaxed down both sides, until saddles, or NEBs with no hump, joined the two ends, or a few rounds had run. The lowest hops found are given, with each sort of end in turn. Rates are from harmonic transition-state theory with quantum modes and no thermal expansion, times Skodje and Truhlar's tunnelling factor for a parabolic barrier. A prefactor is one saddle's rate divided by exp(−barrier/kT), so it includes the zero-point energy, which the barrier leaves out. Every method's rate has r²SCAN's prefactor, in which any other mode within 15 cm⁻¹ of zero counts as 15. The modes are the whole cell's, at the lower cutoff. Structures and charges are r²SCAN's. A metal counts as bonded to O and to H within 2.65 and 2.45 Å for In, 2.35 and 2.2 Å for Al and 2.5 and 2.25 Å for Zn. A bond to O is broken or made if it passes that by 0.15 Å on both sides. Coordinates are in Å from the O, the vacant site, the H or the middle of two H.", "film's_making": "The film is modelled by 6 cubic and periodic cells of 154 atoms, with no surface and no hydrogen of their own. They're fully oxidised (In at +3, Al at +3, Zn at +2), so no cation dopes them, and they have no carriers. A learned potential cooled each from a melt, at 30 K/ps from 1,900 to 700 K, at no pressure. Its cations began mixed at random, and cells so small can't show whether they would separate. r²SCAN relaxed the cells to zero pressure, though a cube keeps a shear stress, mostly of 1 to 2 GPa, and aged them: it put a vacancy (neutral, and +2) or a proton at each O, or a hydride beside each metal atom, relaxed, undid that and relaxed again, and kept forms that were over 0.04 eV lower with no O–O or metal–metal bond. A wider search can still find lower ones. A sputtered or ALD film isn't made so, and its structure may differ.", "known_errors": "A random sample of defects was repeated, across some tens of amorphous oxides of In or Sn with various other cations. At the same structures, 55 r²SCAN barriers differed in VASP by 0.04 eV (root mean square; 5% of their mean). Against the RPA at the same structures, 227 barriers differed by 14% of their mean in r²SCAN, 8% in HSE06, 7% in DD-PBE0 and 18% in HISS (root mean squares). On average r²SCAN's were 7% lower, and HISS's 7% higher. The following tests are of the same methods in amorphous In–Ga–Zn oxides, and not in this film. At 34 sites r²SCAN's search was repeated with twice the effort and another seed. Of their 50 lowest barriers, 37 stayed within 0.05 eV. The rest moved by a median of 24%, and three several-fold, mostly as the defect began in another form. At the full cutoff and with opposite finite differences, 12 hops' r²SCAN prefactors moved by 0.08 of a decade (root mean square; 20%), but the harmonic approximation itself wasn't tested. Converged again in cells eight times as large, in r²SCAN at the lower cutoff, 61 barriers moved by 0.10 eV (root mean square; 12% of their mean), and most where the defect rearranges the film widely. Nine more had saddles whose filled level lay over r²SCAN's conduction edge or within 0.3 eV of it, and at least four of those ionised. Even with their electrons kept at the defect, the nine fell by 25% on average (17% in HSE06 at those structures), and two by over 75%.", "lab_check": "Nothing that this method gives for defects in this film has been checked against measurements. Against six measured amorphous oxides with Sn or Mg, HSE06's gaps were on average 31% too narrow, and HISS's and DD-PBE0's 12 and 15% off (root mean squares). What follows is of the same method in oxides of In, Ga and Zn alone. We found no measured barrier or rate that is known to be this defect's, so these values are unchecked. Models of films' anneals and transistors' drift that were built on like calculations have missed their tests against measurements.", "cell": {"atoms": "In33 Al11 Zn22 O88", "side_Å": 12.46, "film's_density_g/cm³": 5.88}, "site": "cell 4, site 86 (InZn3), an O that was chosen at random, apart from its cell's others", "charges": [{"charge": "+1", "start": {"vacant_O_site_in_the_perfect_film": {"its_metals_(and_how_many_O_each_has)": "Zn at 1.96 Å (4 O), Zn at 1.97 Å (4 O), Zn at 2.10 Å (4 O), In at 2.22 Å (6 O)", "Bader_charge_e": -1.28, "electron's_potential_energy_over_the_mean_at_O_eV": -0.23}, "hydrogen_is": "H on metal", "hydrogen": [{"nearest_O_Å": 2.823, "its_metals": "Zn at 1.73 Å (3 O), Zn at 1.74 Å (3 O)", "Bader_charge_e": -0.46}]}, "search": "36 relaxations at neighbouring places, 20 NEBs and 25 saddles", "ionising": "It can give electrons to the conduction band, as it becomes a hydroxyl. In r²SCAN the lowest such way found has its top 2.73 eV over the start. That is only an upper bound, and has no rate, since the band lies well over its true edge at this k-point.", "hops": [{"hop": "from H on metal to a hydroxyl", "saddles_on_the_way": 1, "H_moves_Å": [1.5], "film's_change": {"furthest_move": "O by 0.49 Å"}, "saddle": {"its_unstable_mode_moves_most": "H", "hydrogen": [{"nearest_O_Å": 1.357, "next_O_Å": 3.15, "between_those_O_Å": 3.54, "nearest_O's_metals": "Zn at 1.98 Å (4 O), In at 2.12 Å (5 O), In at 2.23 Å (5 O)", "its_metals": "Zn at 1.92 Å (3 O), Zn at 1.99 Å (3 O)", "Bader_charge_e": 0.02}], "atoms_within_3.5_Å_of_the_moving_H_xyz": "H 0.00 0.00 0.00; O 1.14 -0.56 -0.49; Zn -1.81 -0.64 0.06; Zn -0.81 1.74 0.56; Zn 0.91 0.22 -2.30; In 2.08 -0.11 1.35; O -1.81 -2.52 -0.55; O 1.69 -2.18 1.57; O 1.68 1.97 -1.85; O -2.85 0.04 -1.56; In 1.94 -2.64 -0.49; O -1.01 2.98 -1.05; O 2.28 2.03 1.39; O -0.32 -0.81 -3.36", "imaginary_wavenumber_cm⁻¹": 1300}, "end": {"hydrogen_is": "a hydroxyl", "hydrogen": [{"nearest_O_Å": 0.993, "next_O_Å": 2.75, "between_those_O_Å": 2.68, "nearest_O's_metals": "Zn at 2.06 Å (4 O), In at 2.20 Å (5 O), In at 2.25 Å (5 O)", "Bader_charge_e": 0.49}], "trapped_electrons": {"of_the_highest_filled_level": "Zn with 3 O has 21% (and gains 0.61 e), Zn with 3 O has 14% (and gains 0.44 e)", "closest_of_those_metals": "Zn–Zn at 2.55 Å, against 3.09 in the perfect film"}}, "end_over_the_start_eV": {"r²SCAN": 0.64, "HSE06": 0.62, "DD-PBE0": 0.66, "HISS": 0.82, "HSE06, relaxed": 0.63}, "barrier_eV": {"r²SCAN": 1.04, "HSE06": 1.08, "DD-PBE0": 1.12, "HISS": 1.31, "HSE06, relaxed": 1.09}, "barrier's_range_across_methods": {"eV": 0.26, "percent_of_their_mean": 23}, "zero-point_change_eV": -0.08, "rates": {"100 °C": {"prefactor_THz": 500.0, "log10_of_the_rate_per_second": {"r²SCAN": 0.6, "HSE06": 0.1, "DD-PBE0": -0.5, "HISS": -2.9, "HSE06, relaxed": -0.1}, "range_in_decades": 3.5, "H's_rate_over_D's": 3.8}, "250 °C": {"prefactor_THz": 160.0, "log10_of_the_rate_per_second": {"r²SCAN": 4.2, "HSE06": 3.8, "DD-PBE0": 3.4, "HISS": 1.6, "HSE06, relaxed": 3.7}, "range_in_decades": 2.5, "H's_rate_over_D's": 2.2}, "400 °C": {"prefactor_THz": 110.0, "log10_of_the_rate_per_second": {"r²SCAN": 6.2, "HSE06": 5.9, "DD-PBE0": 5.6, "HISS": 4.3, "HSE06, relaxed": 5.9}, "range_in_decades": 2.0, "H's_rate_over_D's": 1.8}}}, {"hop": "H moves among the metals", "saddles_on_the_way": 1, "H_moves_Å": [2.39], "film's_change": {"furthest_move": "O by 2.25 Å", "move_over_0.5_Å": "5 O, 3 Zn and 1 In", "bonds_broken": "1 In–O and 3 Zn–O", "bonds_made": "5 Zn–O"}, "saddle": {"its_unstable_mode_moves_most": "O", "hydrogen": [{"nearest_O_Å": 2.359, "its_metals": "Zn at 1.64 Å (3 O), Zn at 1.82 Å (4 O)", "Bader_charge_e": -0.44}], "moving_O's_metals": "Zn at 1.94 Å (4 O), Zn at 2.07 Å (3 O), In at 2.10 Å (5 O)", "atoms_within_3.5_Å_of_the_moving_O_xyz": "O 0.00 0.00 0.00; Zn 0.23 0.69 -1.80; Zn -1.81 -0.63 0.78; In 1.36 0.37 1.56; H -1.07 -0.87 2.23; In 1.42 -2.29 -0.19; O 1.23 -1.73 1.79; O 1.42 -1.66 -2.15; O 1.11 2.42 -1.57; O -0.89 -0.26 -3.06; O -2.34 -2.18 -0.29; O 1.72 2.53 1.60", "imaginary_wavenumber_cm⁻¹": 72}, "end": {"hydrogen_is": "H on metal", "hydrogen": [{"nearest_O_Å": 2.39, "its_metals": "Zn at 1.67 Å (3 O), Zn at 1.73 Å (4 O)", "Bader_charge_e": -0.45}]}, "end_over_the_start_eV": {"r²SCAN": 0.87, "HSE06": 0.94, "DD-PBE0": 0.97, "HISS": 1.14, "HSE06, relaxed": 0.94}, "barrier_eV": {"r²SCAN": 1.26, "HSE06": 1.28, "DD-PBE0": 1.3, "HISS": 1.4, "HSE06, relaxed": 1.29}, "barrier's_range_across_methods": {"eV": 0.14, "percent_of_their_mean": 11}, "zero-point_change_eV": 0.0, "rates": {"100 °C": {"prefactor_THz": 5.2, "log10_of_the_rate_per_second": {"r²SCAN": -4.4, "HSE06": -4.6, "DD-PBE0": -4.9, "HISS": -6.2, "HSE06, relaxed": -4.7}, "range_in_decades": 1.9, "H's_rate_over_D's": 0.9}, "250 °C": {"prefactor_THz": 5.6, "log10_of_the_rate_per_second": {"r²SCAN": 0.6, "HSE06": 0.4, "DD-PBE0": 0.2, "HISS": -0.8, "HSE06, relaxed": 0.4}, "range_in_decades": 1.3, "H's_rate_over_D's": 0.9}, "400 °C": {"prefactor_THz": 5.9, "log10_of_the_rate_per_second": {"r²SCAN": 3.3, "HSE06": 3.2, "DD-PBE0": 3.0, "HISS": 2.3, "HSE06, relaxed": 3.1}, "range_in_decades": 1.0, "H's_rate_over_D's": 0.9}}}, {"hop": "from H on metal to a hydroxyl", "saddles_on_the_way": 2, "H_moves_Å": [2.99], "film's_change": {"furthest_move": "In by 1.52 Å", "move_over_0.5_Å": "1 In, 2 Zn and 1 O", "bonds_broken": "2 In–O and 1 Zn–O", "bonds_made": "1 In–O and 1 Zn–O"}, "saddle": {"its_unstable_mode_moves_most": "H", "hydrogen": [{"nearest_O_Å": 1.418, "next_O_Å": 2.6, "between_those_O_Å": 2.92, "nearest_O's_metals": "Al at 1.76 Å (4 O), Al at 1.78 Å (4 O)", "its_metals": "Zn at 1.84 Å (3 O), In at 2.09 Å (4 O)", "Bader_charge_e": 0.02}], "atoms_within_3.5_Å_of_the_moving_H_xyz": "H 0.00 0.00 0.00; O 1.25 0.30 0.60; Zn -1.70 0.59 -0.33; In -0.64 -1.91 0.58; Al 0.58 0.27 2.24; O -1.13 0.71 2.24; O 0.61 -0.05 -2.67; Al 2.68 1.13 -0.01; O 0.33 -1.49 2.54; O -0.84 -2.69 -1.40; O -2.07 1.08 -2.21; O 2.31 2.07 -1.46; Zn -0.30 -1.74 -3.02", "imaginary_wavenumber_cm⁻¹": 1208}, "end": {"hydrogen_is": "a hydroxyl", "hydrogen": [{"nearest_O_Å": 1.018, "next_O_Å": 1.64, "between_those_O_Å": 2.63, "nearest_O's_metals": "Al at 1.81 Å (4 O), Al at 1.83 Å (4 O)", "Bader_charge_e": 0.65}], "trapped_electrons": {"of_the_highest_filled_level": "In with 3 O has 23% (and gains 0.87 e), Zn with 3 O has 15% (and gains 0.32 e)", "closest_of_those_metals": "In–Zn at 2.63 Å, against 3.82 in the perfect film"}}, "end_over_the_start_eV": {"r²SCAN": 0.19, "HSE06": 0.09, "DD-PBE0": 0.1, "HISS": 0.2, "HSE06, relaxed": 0.1}, "barrier_eV": {"r²SCAN": 1.66, "HSE06": 1.66, "DD-PBE0": 1.7, "HISS": 1.91, "HSE06, relaxed": 1.67}, "barrier's_range_across_methods": {"eV": 0.26, "percent_of_their_mean": 15}, "zero-point_change_eV": -0.09, "rates": {"100 °C": {"prefactor_THz": 2000.0, "log10_of_the_rate_per_second": {"r²SCAN": -7.1, "HSE06": -7.1, "DD-PBE0": -7.7, "HISS": -10.5, "HSE06, relaxed": -7.2}, "range_in_decades": 3.5, "H's_rate_over_D's": 3.2}, "250 °C": {"prefactor_THz": 710.0, "log10_of_the_rate_per_second": {"r²SCAN": -1.2, "HSE06": -1.1, "DD-PBE0": -1.6, "HISS": -3.6, "HSE06, relaxed": -1.2}, "range_in_decades": 2.5, "H's_rate_over_D's": 2.0}, "400 °C": {"prefactor_THz": 480.0, "log10_of_the_rate_per_second": {"r²SCAN": 2.2, "HSE06": 2.3, "DD-PBE0": 1.9, "HISS": 0.4, "HSE06, relaxed": 2.2}, "range_in_decades": 1.9, "H's_rate_over_D's": 1.7}}}]}], "note_on_the_runs": "A run of rough relaxations has up to four, with the time of all and the steps of the longest.", "run_times": ["rough r²SCAN relaxations of a search, in our DFT code, 9 runs (154 atoms): 360 to 2,340 s each on 4 vCPUs (AMD EPYC, Intel Xeon).", "rough r²SCAN bands, with their saddles and descents, in our DFT code, 20 runs (154 atoms): 146 to 4,020 s each on 4 vCPUs (AMD EPYC, AMD EPYC 9755, Intel Xeon).", "r²SCAN saddle search and single point, in our DFT code, 4 runs (154 atoms): 317 to 849 s each on 8 vCPUs (Intel Xeon).", "single points in HSE06, DD-PBE0, HISS, with the search for lower states, in our DFT code, 6 runs (154 atoms): 35 to 52 s each on one H100.", "HSE06 saddle search and single point, in our DFT code, 3 runs (154 atoms): 25 to 28 s each on one H100.", "r²SCAN relaxation and single point, in our DFT code, 3 runs (154 atoms): 147 to 276 s each on 8 vCPUs (AMD EPYC, AMD EPYC 9755).", "HSE06 relaxation and single point, in our DFT code, 3 runs (154 atoms): 22 to 24 s each on one H100.", "the whole cell's rough r²SCAN force constants, by finite differences, in our DFT code, 4 runs (154 atoms): 139 to 159 s each on one H100."]}